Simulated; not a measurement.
{"formula": "Y7Hf", "space_group": "Fm-3m", "property": "altermagnetism and spin splitting", "method": {"name": "r²SCAN", "program": "dft", "known_error": "Its classing of a given order agreed with a second analysis for all 137 antiferromagnets in our tests, so it is as sure as the calculated order and structure."}, "notes": ["In the calculated order, spins are opposed in half of the Hf–Hf pairs at 7.12 Å and in all at 10.06 Å. The real crystal's pattern can be another.", "The values leave out spin–orbit coupling."], "caution": "The crystal's structure or ground state is in some doubt; see the notes after the results.", "structure": {"cell": {"a": 10.062}, "sites": [["Y", "4a", 0, 0, 0], ["Y", "24d", 0, 0.25, 0.25], ["Hf", "4b", 0.5, 0.5, 0.5]], "relaxed_in": "r²SCAN", "starting_structure": "a guess, made by putting other elements into a known structure and scaling its cell"}, "values": {"is_altermagnet": false, "largest_spin_moment_within_a_sphere_μB": 0.92}, "ground_state": {"method": "r²SCAN", "program": "dft", "energy_above_hull_meV_per_atom": 154, "magnetic_order": "antiferromagnetic"}, "notes_on_the_results": {"notes": ["It isn't an altermagnet, since a translation takes one spin's atoms to the other's, which makes the two spins' bands the same at every k-point. None of the orders that were searched is one.", "The remaining notes are on the crystal's structure and ground state.", "Only some starts reach its moments, and DFT often gives such a metal moments that the real one lacks, so this one's may not be real.", "In its magnetic order, a distortion strains the crystal by up to 0.7%, which is averaged out in the structure that is given."]}}